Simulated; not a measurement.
{"property": "wetting of a surface by a metal: the energies of its first pseudomorphic layers", "metal": "Hf", "substrate": "monolayer MoS₂", "series": ["Whole layers on monolayer MoS₂, by the metal", "Whole layers of Hf, by the substrate"], "slab": "It's one free-standing layer. Its cell has 3 atoms.", "method": "Plane-wave PAW DFT, with a dipole correction, a 15×15 k-mesh and 0.15 eV of Gaussian smearing, from which the energies are extrapolated to none. r²SCAN+rVV10 (cutoff 450 eV) chose the structures. PBEsol (420 eV) and rev-vdW-DF2 (420 eV) relaxed those again wherever they give a value, with no wider search. Each of these has its own lattice constant. In the DFT code each final energy had a search for lower electronic states with collinear spins, which doesn't try every magnetic order. There is no spin–orbit, zero-point or thermal term, and no vibrations were calculated. The free atom is in each method's lowest state, which needn't be the real atom's.", "search": "Each layer has one atom in the face's smallest cell. It was relaxed from several symmetric places on each of the lowest stacks so far. Each method then relaxed the best again from a shifted start with no symmetry, while the other places may be saddles. Structures in which the metal tears the sheet weren't searched for, and can lie lower. The face's smallest cell allows nothing with a longer period, such as a slightly denser or looser layer, a dislocation, a ripple, or an alloy or antiferromagnetic order within a layer, any of which could lie lower. The clean face is unreconstructed too, which favours wetting where the real one reconstructs.", "definitions": "A layer's energy is the best stack's with it less the best without it, for each atom, over the unstrained bulk metal. If the first is negative, a whole layer is lower than large islands on this bare surface, so the metal wets it in equilibrium. If it's positive, this pseudomorphic layer alone doesn't wet.", "known_errors": "This method missed our own mark against measurements. In r²SCAN+rVV10 the first layer's sign gave the observed growth in 29 of 35 pairs, and wrongly said 'wets' in 1 and 'does not wet' in 5, while guessing that metals alone are wetted gets 29. Most of the latter misses are cobalt's. Real growth needn't be in equilibrium, and no nitride or carbide was among those pairs. On twelve of their own faces, metals' layers, which should be zero, were within 0.04 eV of it (about 1% of their cohesive energies). The smallest cell can hold a layer that isn't stable. ", "layers'_energies_over_the_bulk_metal_eV": {"layer 1": {"r²SCAN+rVV10": 0.94, "PBEsol": 0.91, "rev-vdW-DF2": 0.95}, "layer 2": {"r²SCAN+rVV10": -0.18, "PBEsol": -0.22, "rev-vdW-DF2": -0.25}, "layer 3": {"r²SCAN+rVV10": 0.07, "PBEsol": 0.02, "rev-vdW-DF2": 0.02}}, "agreement_on_the_sign": {"layer 1": "all 3 methods agree", "layer 2": "all 3 methods agree", "layer 3": "too close to tell, as a value is within 0.04 eV of zero"}, "first_layer's_change_of_the_surface_energy_J_per_m2": {"r²SCAN+rVV10": 1.73, "PBEsol": 1.71, "rev-vdW-DF2": 1.76}, "first_layer's_binding_against_free_atoms_eV": {"r²SCAN+rVV10": 5.74, "PBEsol": 6.15, "rev-vdW-DF2": 5.53}, "free_atom's_unpaired_electrons": {"r²SCAN+rVV10": 2.0, "PBEsol": 2.0, "rev-vdW-DF2": 2.0}, "bulk_metal_cohesive_energy_eV": {"r²SCAN+rVV10": 6.69, "PBEsol": 7.06, "rev-vdW-DF2": 6.48}, "in_r²SCAN+rVV10": {"surface_cell_ang": [[3.172, 0.0], [1.586, 2.747]], "bulk_metal": "hcp, with a = 3.186 Å and c = 5.025 Å", "principal_strains_of_the_layers_percent": {"against its own hcp (0001)": [-0.4, -0.4]}, "clean_slab": {"highest_filled_and_lowest_empty_level_on_the_mesh_from_the_vacuum_eV": [-6.16, -4.39]}, "with 1 layer": {"neighbours_beneath_from_the_first_layer_up": ["3 S at 2.49 Å, and straight above Mo at a depth of 3.41 Å"], "top_layer's_other_places_over_this_one_eV": {"1 S at 2.53 Å, and straight above S at a depth of 2.53 Å": 0.57, "3 S at 2.61 Å": 0.68}, "bader_charges_from_the_first_layer_up_e": [0.77], "Hirshfeld_moments_from_the_first_layer_up_muB": [0.67], "top_layer's_d_band_centre_within_-10_to_8_eV_of_the_Fermi_level_eV": 1.48, "work_function_eV": 4.38, "atoms_ang": ["S 1.586 0.916 1.971", "Mo 0.000 0.000 3.494", "S 1.586 0.916 5.209", "Hf 4.759 2.747 6.902"]}, "with 2 layers": {"neighbours_beneath_from_the_first_layer_up": ["3 S at 2.57 Å, and straight above Mo at a depth of 3.51 Å", "3 Hf at 3.03 Å, and straight above S at a depth of 4.22 Å"], "Hirshfeld_moments_from_the_first_layer_up_muB": [0.0, 0.98], "top_layer's_d_band_centre_within_-10_to_8_eV_of_the_Fermi_level_eV": 1.75, "work_function_eV": 4.26, "atoms_ang": ["S 1.586 0.916 1.938", "Mo 0.000 0.000 3.469", "S 1.586 0.916 5.176", "Hf 4.759 2.747 6.982", "Hf 6.345 3.663 9.395"]}, "with 3 layers": {"neighbours_beneath_from_the_first_layer_up": ["3 S at 2.53 Å, and straight above Mo at a depth of 3.46 Å", "3 Hf at 3.17 Å, and straight above S at a depth of 4.33 Å", "3 Hf at 3.01 Å, and straight above Hf at a depth of 4.97 Å"], "Hirshfeld_moments_from_the_first_layer_up_muB": [-0.01, -0.05, 0.7], "top_layer's_d_band_centre_within_-10_to_8_eV_of_the_Fermi_level_eV": 1.77, "work_function_eV": 4.44, "atoms_ang": ["S 1.586 0.916 1.924", "Mo 0.000 0.000 3.452", "S 1.586 0.916 5.166", "Hf 4.759 2.747 6.910", "Hf 6.345 3.663 9.498", "Hf 9.517 5.495 11.884"]}}, "run_times": ["r²SCAN+rVV10 scan of a sheet's lattice constant in the DFT code (3 atoms): 13 s on 8 vCPUs (AMD EPYC).", "r²SCAN+rVV10 relaxation of a clean slab (3 atoms): 16 s on 16 vCPUs (AMD EPYC).", "r²SCAN+rVV10 relaxation of whole layers, with the search for lower states, in the DFT code, 31 runs (4 to 6 atoms): 84 to 588 s each on 8 vCPUs (AMD EPYC, Intel Xeon).", "r²SCAN+rVV10 relaxation of whole layers from a shifted start, with no symmetry, in the DFT code, 3 runs (4 to 6 atoms): 45 to 83 s each on 8 vCPUs (AMD EPYC).", "PBEsol scan of a sheet's lattice constant in the DFT code (3 atoms): 12 s on 8 vCPUs (AMD EPYC).", "PBEsol relaxation of a clean slab (3 atoms): 4 s on 16 vCPUs (AMD EPYC).", "PBEsol relaxation of whole layers, with the search for lower states, in the DFT code, 3 runs (4 to 6 atoms): 34 to 62 s each on 8 vCPUs (AMD EPYC).", "PBEsol relaxation of whole layers from a shifted start, with no symmetry, in the DFT code, 3 runs (4 to 6 atoms): 15 to 28 s each on 8 vCPUs (AMD EPYC).", "rev-vdW-DF2 scan of a sheet's lattice constant in the DFT code (3 atoms): 16 s on 8 vCPUs (AMD EPYC).", "rev-vdW-DF2 relaxation of a clean slab (3 atoms): 4 s on 16 vCPUs (AMD EPYC).", "rev-vdW-DF2 relaxation of whole layers, with the search for lower states, in the DFT code, 3 runs (4 to 6 atoms): 49 to 84 s each on 8 vCPUs (AMD EPYC).", "rev-vdW-DF2 relaxation of whole layers from a shifted start, with no symmetry, in the DFT code, 3 runs (4 to 6 atoms): 21 to 36 s each on 8 vCPUs (AMD EPYC).", "r²SCAN+rVV10 single point of a clean slab, with the search for lower states, in the DFT code (3 atoms): 15 s on 16 vCPUs (AMD EPYC).", "r²SCAN+rVV10 states of a free atom in the DFT code (1 atoms): 61 s on 8 vCPUs (AMD EPYC).", "r²SCAN+rVV10 relaxation of a bulk metal in the DFT code (2 atoms): 16 s on 8 vCPUs (AMD EPYC).", "PBEsol single point of a clean slab, with the search for lower states, in the DFT code (3 atoms): 12 s on 16 vCPUs (AMD EPYC).", "PBEsol states of a free atom in the DFT code (1 atoms): 22 s on 8 vCPUs (AMD EPYC).", "PBEsol relaxation of a bulk metal in the DFT code (2 atoms): 10 s on 8 vCPUs (AMD EPYC).", "rev-vdW-DF2 single point of a clean slab, with the search for lower states, in the DFT code (3 atoms): 10 s on 16 vCPUs (AMD EPYC).", "rev-vdW-DF2 states of a free atom in the DFT code (1 atoms): 70 s on 8 vCPUs (Intel Xeon).", "rev-vdW-DF2 relaxation of a bulk metal in the DFT code (2 atoms): 12 s on 8 vCPUs (AMD EPYC)."]}